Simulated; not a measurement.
{"material": "P-6m2 ZrTe(10-10) on Pbcn Rh₂S₃(100)", "family": "metals on semiconductors and insulators", "design": {"substrate": "Rh2S3", "film": "ZrTe", "fit": 1}, "method": "One abrupt interface between two stoichiometric slabs in vacuum, at 0 K, with the film strained to the substrate. The bulk runs that line the slabs up are on that build too, but HSE06's edges are from an earlier one, and keep the places that they have there against the middle of r²SCAN+rVV10's gap. Indices are on the axes of each space group's standard setting. Each crystal was relaxed beforehand in r²SCAN+rVV10 in VASP. The learned potential PET-MAD ranked its faces and endings, and with D3 chose the arrangement, and but for magnetic metals and some other magnets set the film's thinning and inner displacements and each slab's far face, which DFT holds as they are. On earlier builds of our DFT code (PAW, 480 eV, dipole correction), r²SCAN+rVV10 first relaxed up to 6 Å on each side of the interface, and the same atoms of each slab alone, for up to three pairs of endings. The values are those of the pair with the highest work of separation less the cost of its two cuts, which is the potential's less what the bare slabs gain in DFT. Band edges are those of the unstrained bulk crystals in HSE06, plus any spin–orbit shift, lined up by the atoms' potentials in each slab's middle, and followed to the interface along any field there. The spin–orbit shifts of Rh₂S₃ are from r²SCAN in VASP.", "check_against_measurements": {"summary": "The barriers were compared with published measurements on 249 pairs, whatever face was measured and with a pair's two barriers related by its measured gap, and were 0.45 eV off for electrons and 0.53 for holes (root mean square), with the largest misses on wide gaps. Their differences between two substrates under one metal beat predicting none, though for electrons only narrowly without the gaps of over 5 eV, but those between two metals on one substrate didn't: they were 0.44 eV off against 0.38, though 70% of those measured at 0.2 eV or more had the right sign. The works were compared with those of 62 pairs, mostly from liquid drops on ceramics or glass and then raised by 28% (the median by which the solid metals' calculated surface energies exceed their liquids' measured surface tensions), and were 0.76 J/m² too high on average, most of all on nitrides, SiC and diamond, and their differences were worse than predicting none (1.04 against 0.54 J/m²). The dipole is unchecked. Where two metals' barriers were calculated to differ by 0.65 eV or more, the measured difference was typically a third of that, so a ranking of metals is the calculation's, and may not hold in real contacts. The 25 electron barriers that were calculated at 0.6 eV or less, with 1.5 eV or more for holes, were 0.5 eV too low on average. About a fifth of the library was added after this comparison: most of its magnets, ordered alloys and semimetals, every crystal of over 24 atoms, and those with Pr, Nd or a noble gas. Eleven electron barriers with those metals, seven of them Cr's, were then 0.77 eV off, or 0.43 without Cr on BN, which was 2.2 eV too low. Three more were stopped unfinished.", "properties": {"electron barrier": {"bar": "missed, with an error in a change of substrate of 0.63 eV, against a bar of 0.40 and 1.31 for predicting no change", "least_change_taken_as_resolved": "0.65 eV"}, "hole barrier": {"bar": "missed, with an error in a change of substrate of 0.80 eV, against a bar of 0.40 and 1.71 for predicting no change", "least_change_taken_as_resolved": "0.8 eV"}}, "failed": {"a barrier's change between two metals on one substrate": "an error of 0.44 eV, against a bar of 0.40 and 0.38 for predicting no change", "work of separation": "an error in a change of 1.04 J/m², against a bar of 0.45 and 0.54 for predicting no change"}}, "known_limit": "Against measurements of liquid metals on crystals with a gap, this method's works of separation did worse than predicting no change. They are those of ideal, clean faces, and can be many times the measured ones, above all on diamond, SiC and nitrides.", "warnings": ["Nothing tests how far the two crystals would react in time, or whether this interface could be grown. Other faces, endings or oxygen contents can give very different values."], "caution": "Some of these results are doubtful; see the notes after them.", "substrate": {"formula": "Rh2S3", "space_group": "Pbcn", "lattice_lengths_A": [8.486, 5.989, 6.145], "face": "(100)", "cells_in_the_ending": 1, "outer_planes_before_relaxing": "S₂, Rh₂ at 0.4 Å, S₂ at 1.3 Å, Rh₂ at 2.2 Å", "on_the_relaxed_bare_face": "each element's outermost atom lies at a depth of 0.0 Å for S and 0.5 Å for Rh", "hse06_gap_eV": 1.14, "r2scan_rvv10_gap_without_spin_orbit_coupling_eV": 0.47, "spin_orbit_coupling_included": true, "bare_ionisation_energy_eV": 5.69, "bare_electron_affinity_eV": 4.56}, "film": {"formula": "ZrTe", "space_group": "P-6m2", "lattice_lengths_A": [3.785, 3.785, 3.873], "face": "(10-10)", "cells_in_the_ending": 1, "outer_planes_before_relaxing": "Te, Zr at 1.1 Å", "on_the_relaxed_bare_face": "each element's outermost atom lies at a depth of 0.0 Å for Te and 1.2 Å for Zr", "note": "The lattice lengths are the unstrained crystal's, and the bare levels the strained film's.", "bare_work_function_eV": 4.62}, "fit": "5 cells of ZrTe(10-10) on 2 of Rh₂S₃(100), with [1-21-6] along [011], in 73.6 Å² and 160 atoms; the film is strained by +1.0% and −0.6% in the plane and −0.1% along its normal", "values": {"electron_barrier_eV": 0.61, "hole_barrier_eV": 0.53, "work_of_separation_J_per_m2": 0.43, "shortest_distance_across_A": 2.89, "interface_dipole_eV": -0.54}, "standard_errors": {}, "definitions": {"electron_barrier_eV": "The substrate's conduction edge less the Fermi level.", "hole_barrier_eV": "The Fermi level less the substrate's valence edge.", "work_of_separation_J_per_m2": "The energy to part the interface into two relaxed slabs, with the film still strained.", "shortest_distance_across_A": "The shortest distance between an atom of the substrate and one of the film.", "interface_dipole_eV": "How far joining raises the film's levels against the substrate's, from where a common vacuum level puts them."}, "search": ["the learned potential PET-MAD, with D3's dispersion, relaxed 32 placings, and has a work of separation of 0.52 J/m² for this one", "Rh₂S₃ ends, before relaxing and in one cell of its face, in S₂, Rh₂ at 0.4 Å, S₂ at 1.3 Å, Rh₂ at 2.2 Å", "ZrTe ends, before relaxing and in one cell of its face, in Te, Zr at 1.1 Å"], "other_endings": [], "bonding": "shortest distance across 2.89 Å (Te–Rh, the film's atom first); contacts within 1.17 times their covalent radii and 0.7 Å of both atoms' shortest: Te–Rh 2.7 per nm² at 2.89–3.04 Å", "structure": {"cell_A": [[5.989, 6.145, 0.0], [-5.989, 6.145, 0.0], [0.0, 0.0, 50.4]], "symbols": "S S Rh Rh S S Rh Rh S S S S Rh Rh S S Rh Rh S S S S Rh Rh S S Rh Rh S S S S Rh Rh S S Rh Rh S S S S Rh Rh S S Rh Rh S S S S Rh Rh S S Rh Rh S S S S Rh Rh S S Rh Rh S S S S Rh Rh S S Rh Rh S S S S Rh Rh S S Rh Rh S S S S Rh Rh S S Rh Rh S S S S Rh Rh S S Rh Rh S S S S Rh Rh S S Rh Rh S S Zr Te Zr Te Zr Te Zr Te Zr Te Zr Te Zr Te Zr Te Zr Te Zr Te Zr Te Zr Te Zr Te Zr Te Zr Te Zr Te Zr Te Zr Te Zr Te Zr Te", "substrate_atoms": 120, "positions_from_the_learned_potential_A": [[-2.36, 6.78, 6.8], [2.35, 3.71, 6.79], [-1.61, 8.92, 7.31], [1.6, 5.85, 7.31], [0.33, 1.49, 8.03], [-0.34, 10.7, 8.03], [1.5, 3.26, 9.0], [-1.5, 6.33, 9.0], [2.37, 5.47, 9.42], [-2.37, 8.54, 9.42], [0.65, 2.42, 11.03], [5.33, 5.49, 11.03], [-4.51, 6.34, 11.41], [-1.48, 9.41, 11.41], [2.71, 4.61, 12.32], [-2.71, 7.68, 12.32], [4.5, 5.94, 13.22], [1.49, 2.87, 13.22], [-0.65, 9.87, 13.61], [-5.34, 6.8, 13.61], [-2.34, 6.8, 15.27], [2.34, 3.73, 15.27], [-1.51, 9.02, 15.66], [1.51, 5.94, 15.66], [0.29, 1.54, 16.56], [-0.29, 10.75, 16.56], [1.51, 3.27, 17.47], [-1.51, 6.35, 17.47], [2.34, 5.49, 17.85], [-2.34, 8.56, 17.85], [0.65, 2.42, 19.52], [5.34, 5.49, 19.52], [-4.5, 6.35, 19.9], [-1.49, 9.42, 19.9], [2.71, 4.61, 20.8], [-2.71, 7.68, 20.8], [4.5, 5.94, 21.71], [1.49, 2.87, 21.71], [-0.65, 9.87, 22.09], [-5.34, 6.8, 22.09], [-2.34, 6.8, 23.76], [2.34, 3.73, 23.76], [-1.51, 9.02, 24.14], [1.51, 5.94, 24.14], [0.29, 1.54, 25.05], [-0.29, 10.75, 25.05], [1.51, 3.27, 25.97], [-1.5, 6.33, 25.96], [2.33, 5.48, 26.36], [-2.34, 8.55, 26.33], [0.67, 2.4, 27.98], [-0.61, 11.61, 27.92], [-4.48, 6.31, 28.32], [-1.48, 9.39, 28.36], [2.69, 4.62, 29.3], [-2.7, 7.65, 29.33], [4.59, 5.88, 30.05], [1.45, 2.86, 30.11], [-0.54, 9.89, 30.47], [-5.31, 6.82, 30.46], [3.63, 6.78, 6.8], [2.35, 9.86, 6.79], [-1.61, 2.78, 7.31], [-4.39, 5.85, 7.31], [0.33, 7.63, 8.03], [-0.34, 4.56, 8.03], [1.5, 9.41, 9.0], [4.49, 6.33, 9.0], [-3.62, 5.47, 9.42], [3.62, 8.54, 9.42], [0.65, 8.56, 11.03], [-0.66, 5.49, 11.03], [1.48, 6.34, 11.41], [-1.48, 3.27, 11.41], [-3.28, 4.61, 12.32], [3.28, 7.68, 12.32], [-1.49, 5.94, 13.22], [1.49, 9.02, 13.22], [-0.65, 3.73, 13.61], [0.65, 6.8, 13.61], [3.65, 6.8, 15.27], [2.34, 9.87, 15.27], [-1.51, 2.87, 15.66], [-4.48, 5.94, 15.66], [0.29, 7.68, 16.56], [-0.29, 4.61, 16.56], [1.51, 9.42, 17.47], [4.48, 6.35, 17.47], [-3.65, 5.49, 17.85], [-2.34, 2.42, 17.85], [0.65, 8.56, 19.52], [-0.65, 5.49, 19.52], [1.49, 6.35, 19.9], [-1.49, 3.27, 19.9], [-3.28, 4.61, 20.8], [3.28, 7.68, 20.8], [-1.49, 5.94, 21.71], [1.49, 9.02, 21.71], [-0.65, 3.73, 22.09], [0.65, 6.8, 22.09], [3.65, 6.8, 23.76], [2.34, 9.87, 23.76], [-1.51, 2.87, 24.14], [-4.48, 5.94, 24.14], [0.29, 7.68, 25.05], [-0.29, 4.61, 25.05], [1.52, 9.41, 25.95], [4.48, 6.34, 25.96], [-3.63, 5.47, 26.3], [-2.33, 2.42, 26.33], [0.66, 8.55, 27.96], [-0.63, 5.51, 28.03], [1.52, 6.4, 28.32], [-1.48, 3.24, 28.37], [-3.31, 4.5, 29.27], [3.34, 7.6, 29.25], [-1.53, 5.82, 30.2], [1.5, 8.8, 30.13], [-0.68, 3.66, 30.59], [0.34, 6.91, 31.11], [-1.63, 7.59, 43.61], [-4.03, 6.36, 42.86], [0.17, 6.97, 40.65], [-2.22, 5.74, 39.54], [-1.63, 7.59, 37.38], [-4.02, 6.35, 36.34], [0.25, 6.93, 33.79], [-2.31, 5.78, 32.82], [-2.83, 3.91, 43.61], [0.77, 8.82, 42.86], [-1.03, 3.29, 40.65], [2.57, 8.2, 39.54], [-2.82, 3.9, 37.36], [0.77, 8.76, 36.23], [-0.99, 3.32, 33.99], [2.62, 8.34, 32.76], [1.96, 6.36, 43.61], [-0.43, 5.13, 42.86], [3.77, 5.74, 40.65], [1.37, 4.51, 39.54], [1.98, 6.35, 37.36], [-0.42, 5.16, 36.18], [3.68, 5.77, 34.12], [1.51, 4.32, 32.82], [0.76, 2.68, 43.61], [4.36, 7.59, 42.86], [-3.42, 8.2, 40.65], [0.17, 0.83, 39.54], [0.76, 2.69, 37.37], [4.36, 7.62, 36.25], [-3.39, 8.16, 34.2], [0.15, 0.78, 33.16], [-0.43, 11.28, 43.61], [3.16, 3.9, 42.86], [1.37, 10.66, 40.65], [-1.02, 9.43, 39.54], [-0.43, 11.27, 37.38], [3.16, 3.91, 36.3], [1.39, 10.65, 34.18], [-1.05, 9.48, 33.11]], "relaxed_positions_A": [[-2.36, 6.78, 6.8], [2.35, 3.71, 6.79], [-1.61, 8.92, 7.31], [1.6, 5.85, 7.31], [0.33, 1.49, 8.03], [-0.34, 10.7, 8.03], [1.5, 3.26, 9.0], [-1.5, 6.33, 9.0], [2.37, 5.47, 9.42], [-2.37, 8.54, 9.42], [0.65, 2.42, 11.03], [5.33, 5.49, 11.03], [-4.51, 6.34, 11.41], [-1.48, 9.41, 11.41], [2.71, 4.61, 12.32], [-2.71, 7.68, 12.32], [4.5, 5.94, 13.22], [1.49, 2.87, 13.22], [-0.65, 9.87, 13.61], [-5.34, 6.8, 13.61], [-2.34, 6.8, 15.27], [2.34, 3.73, 15.27], [-1.51, 9.02, 15.66], [1.51, 5.94, 15.66], [0.29, 1.54, 16.56], [-0.29, 10.75, 16.56], [1.51, 3.27, 17.47], [-1.51, 6.35, 17.47], [2.34, 5.49, 17.85], [-2.34, 8.56, 17.85], [0.65, 2.42, 19.52], [5.34, 5.49, 19.52], [-4.5, 6.35, 19.9], [-1.49, 9.42, 19.9], [2.71, 4.61, 20.8], [-2.71, 7.68, 20.8], [4.5, 5.94, 21.71], [1.49, 2.87, 21.71], [-0.65, 9.87, 22.09], [-5.34, 6.8, 22.09], [-2.34, 6.8, 23.76], [2.34, 3.73, 23.76], [-1.51, 9.02, 24.14], [1.51, 5.94, 24.14], [0.29, 1.54, 25.05], [-0.29, 10.75, 25.05], [1.51, 3.28, 25.96], [-1.51, 6.34, 25.95], [2.34, 5.49, 26.34], [-2.35, 8.55, 26.32], [0.65, 2.4, 27.97], [-0.63, 11.61, 27.93], [-4.48, 6.34, 28.32], [-1.47, 9.41, 28.33], [2.69, 4.58, 29.32], [-2.68, 7.66, 29.33], [4.62, 5.85, 30.04], [1.42, 2.8, 30.09], [-0.59, 9.86, 30.48], [-5.28, 6.77, 30.47], [3.63, 6.78, 6.8], [2.35, 9.86, 6.79], [-1.61, 2.78, 7.31], [-4.39, 5.85, 7.31], [0.33, 7.63, 8.03], [-0.34, 4.56, 8.03], [1.5, 9.41, 9.0], [4.49, 6.33, 9.0], [-3.62, 5.47, 9.42], [3.62, 8.54, 9.42], [0.65, 8.56, 11.03], [-0.66, 5.49, 11.03], [1.48, 6.34, 11.41], [-1.48, 3.27, 11.41], [-3.28, 4.61, 12.32], [3.28, 7.68, 12.32], [-1.49, 5.94, 13.22], [1.49, 9.02, 13.22], [-0.65, 3.73, 13.61], [0.65, 6.8, 13.61], [3.65, 6.8, 15.27], [2.34, 9.87, 15.27], [-1.51, 2.87, 15.66], [-4.48, 5.94, 15.66], [0.29, 7.68, 16.56], [-0.29, 4.61, 16.56], [1.51, 9.42, 17.47], [4.48, 6.35, 17.47], [-3.65, 5.49, 17.85], [-2.34, 2.42, 17.85], [0.65, 8.56, 19.52], [-0.65, 5.49, 19.52], [1.49, 6.35, 19.9], [-1.49, 3.27, 19.9], [-3.28, 4.61, 20.8], [3.28, 7.68, 20.8], [-1.49, 5.94, 21.71], [1.49, 9.02, 21.71], [-0.65, 3.73, 22.09], [0.65, 6.8, 22.09], [3.65, 6.8, 23.76], [2.34, 9.87, 23.76], [-1.51, 2.87, 24.14], [-4.48, 5.94, 24.14], [0.29, 7.68, 25.05], [-0.29, 4.61, 25.05], [1.52, 9.41, 25.95], [4.47, 6.35, 25.95], [-3.63, 5.47, 26.3], [-2.34, 2.42, 26.33], [0.67, 8.55, 28.0], [-0.66, 5.48, 28.01], [1.48, 6.33, 28.38], [-1.5, 3.25, 28.37], [-3.3, 4.55, 29.32], [3.33, 7.6, 29.31], [-1.48, 5.84, 30.17], [1.48, 8.88, 30.15], [-0.68, 3.66, 30.58], [0.61, 6.75, 30.61], [-1.69, 7.61, 43.8], [-4.09, 6.38, 43.06], [0.11, 6.99, 40.85], [-2.28, 5.76, 39.74], [-1.67, 7.6, 37.56], [-4.07, 6.37, 36.5], [0.16, 6.99, 34.27], [-2.27, 5.85, 32.95], [-2.89, 3.92, 43.8], [0.7, 8.84, 43.06], [-1.09, 3.31, 40.85], [2.51, 8.22, 39.74], [-2.88, 3.93, 37.55], [0.72, 8.83, 36.47], [-1.09, 3.33, 34.24], [2.49, 8.33, 32.96], [1.9, 6.38, 43.8], [-0.49, 5.15, 43.06], [3.7, 5.76, 40.85], [1.31, 4.53, 39.74], [1.9, 6.38, 37.54], [-0.49, 5.15, 36.43], [3.65, 5.77, 34.36], [1.38, 4.44, 33.05], [0.7, 2.7, 43.8], [4.3, 7.61, 43.06], [-3.48, 8.22, 40.85], [0.11, 0.85, 39.74], [0.7, 2.69, 37.56], [4.29, 7.63, 36.46], [-3.49, 8.21, 34.36], [0.04, 0.82, 33.31], [-0.5, 11.3, 43.8], [3.1, 3.92, 43.06], [1.31, 10.68, 40.85], [-1.09, 9.45, 39.74], [-0.49, 11.3, 37.56], [3.1, 3.91, 36.51], [1.34, 10.69, 34.33], [-1.09, 9.44, 33.34]], "largest_force_eV_per_A": 0.055}, "notes_on_the_results": {"warnings": [""]}, "run_times": ["structure search with the learned potential PET-MAD and D3 (160 atoms): 183 s on 16 vCPUs (Intel Xeon).", "r²SCAN+rVV10 potentials and edges of a bulk crystal in our DFT code (20 atoms): 7 s on 16 vCPUs (AMD EPYC).", "HSE06 band edges of a bulk crystal in our DFT code (20 atoms): 10 s on 60 vCPUs (AMD EPYC).", "r²SCAN+rVV10 relaxation of a slab in our DFT code, 2 runs (120 to 160 atoms): 95 to 519 s each on 16 vCPUs (AMD EPYC).", "r²SCAN+rVV10 single point of a slab in our DFT code (160 atoms): 304 s on 60 vCPUs (Intel Xeon).", "r²SCAN+rVV10 single point of a slab in our DFT code, 2 runs (40 to 120 atoms): 66 to 199 s each on 16 vCPUs (AMD EPYC, Intel Xeon).", "r²SCAN+rVV10 relaxation of a slab in our DFT code (40 atoms): 64 s on 16 vCPUs (AMD EPYC).", "r²SCAN+rVV10 single point of a slab in our DFT code (160 atoms): 460 s on 32 vCPUs (Intel Xeon).", "r²SCAN+rVV10 single point of a slab in our DFT code (120 atoms): 114 s on 16 vCPUs (Intel Xeon).", "r²SCAN+rVV10 single point of a slab in our DFT code, 2 runs (40 atoms): 348 to 353 s each on 8 vCPUs (Intel Xeon).", "potentials and band edges of a bulk crystal in our DFT code, in r²SCAN+rVV10 (20 atoms): 5 s on 16 vCPUs (AMD EPYC).", "r²SCAN+rVV10 relaxation of a slab in our DFT code (40 atoms): 40 s on 8 vCPUs (AMD EPYC).", "HSE06 band edges of Rh₂S₃, at listed points and over the zone, in our DFT code (20 atoms): 23 s on 16 vCPUs (AMD EPYC)."]}